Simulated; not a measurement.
{"reaction": "CH3C(O)OH + Si(CH3)(OSiH3)3 → CH4 + Si(OSiH3)3(OC(O)(CH3))", "site": "Si(CH3)(OSiH3)3 stands for a methyl. The surface is a low-k SiOCH.", "what": "Exchange. It breaks H–O and Si–C, and makes H–C and Si–O.", "about": "In area-selective deposition, unwanted growth often starts at a few sites or flaws of the surface that should stay bare. This is one first reaction at such a site, of a precursor, a fragment of one, an inhibitor, a co-reactant or a by-product. The second reactant is a small molecule that stands for one site of a surface, and its other groups only cap the bonds that would go on into the solid. It's free in the gas, so it lacks the solid's stiffness, crowding and neighbouring sites, and a cap that bends round and binds can set a value or a trend. Each molecule is taken as a monomer, though some dimerise, as many of Al's do. The entropies and rates are those of two free molecules, so they don't give a chance of sticking to a surface. The reaction was listed by rule, so the same pair may react faster in another way, and its molecules may never have been made. A complex may be held by a cap, and needn't be the lowest. Formulas show which atoms were joined at the start, and no multiple bonds.", "method": {"program": "PySCF 2.15.1, in Gaussian basis sets with density fitting. Elements beyond Kr have scalar-relativistic core potentials, and lighter ones no relativity.", "search": "The learned potential OrbMol-v2 searched each molecule's shapes, conformers and spins. It sought the path from random guesses with the bonds half made, and by drawing the free molecules together, and followed each saddle down on both sides. Isomers of one complex are taken to interconvert freely.", "structures": "The lowest few forms of each molecule and the lowest path's saddles were relaxed in ωB97X-D3(BJ), in def2-TZVP with def2-SVP on C and H. So were that path's intermediates, and the reactants' complex and the deepest one where the potential binds them by over 34 kJ/mol, in one whole spin. That functional also gave the harmonic vibrations (by finite differences), the dipoles, the Mayer bond orders and the Hirshfeld charges, whose free atoms are spherical, spin-restricted Hartree–Fock ones.", "energies": "Single points on those structures in def2-TZVPD, with no counterpoise correction. ωB97M-V is the main method, and each molecule has the spin that is lowest in it. Open shells are unrestricted, and so is a singlet saddle, pair's complex or molecule with a partly filled d shell, where ωB97X-D3(BJ) finds that lower. Those states were tested for stability only in that functional, from which the others start. The d⁰ molecules of Cr, Ru and Os were tested too, unless a doubt says otherwise, but are taken as open shells only where all four functionals prefer that by 8 kJ/mol or more, since exact exchange favours it. Other singlet molecules are restricted and untested. r²SCAN has no exact exchange, and usually puts barriers too low. Spin–orbit coupling is left out, but for the levels of free O, OH and halogen atoms, which are from separate first-order PBE0 runs in our DFT code.", "thermal_terms": "Ideal gases at 1 bar, of rigid rotors with unscaled harmonic vibrations, each in one conformer. The entropy of modes under about 100 cm⁻¹ is damped by Grimme's formula. All the methods share these terms.", "rates": "Transition-state theory from the free reactants over each saddle, with Eckart's tunnelling. That is in series with their meeting, as hard spheres 5 Å across, and with the products' parting, by detailed balance with such a meeting (or for a single product, with its falling apart at kT/h). They're forward rates, in the limit of high pressure, with any complex in a steady state. An error of 10 kJ/mol changes one eightfold at 300 °C. The shared entropies' error can be tenfold too, and isn't in the spread."}, "known_errors": ["Against measurements on small molecules, ωB97M-V missed three of our five marks. Its reaction enthalpies are off by 7 kJ/mol on average (8%) in 27 cases with no transition metal, which passed, and by 20 (24%) in 14 with one, which missed. Its 16 rates of abstraction are off threefold on average, which passed. Its 12 other rates are off twentyfold, and their changes between like cases by 106%, which missed. The worst are its only two of transition metals: Ti(NMe2)4 with NH3 is ten million times too slow, for no known reason, and Fe(CO)4 with H2, which changes spin, 20,000 times too fast. Its 20 activation energies are off by 7 kJ/mol (42%), which missed. In that order CCSD(T), which lacks that Ti case, is off by 6%, 16%, elevenfold, eightfold and 21%. Four more cases have no calculated rate. Nearly all the rates are of silanes and germanes, and none is of Mo, W, Ru, Rh or Ir, nor of an exchange between centres, a silylation, an addition to an oxo or a transfer of O.", "In 47 random cases with a rate, most of them small, a separate search from other random starts gave one over ten times higher in 1 (2%), by 300,000 times, and over ten times lower in 2.", "DFT refines only the potential's lowest saddle for a stage, unless that fails. ", "No site's model was checked against a measurement on a surface. So a small difference between two sites may be chance."], "molecules": {"CH3C(O)OH": {"spin": "singlet", "reacting_bonds": ["H–O 0.97 Å, order 0.95"], "dipole_D": 1.77, "symmetry_number": 1}, "Si(CH3)(OSiH3)3": {"spin": "singlet", "reacting_bonds": ["Si–C 1.84 Å, order 1.22"], "charges_e": ["Si +0.57"], "dipole_D": 0.15, "symmetry_number": 3}, "CH4": {"spin": "singlet", "reacting_bonds": ["H–C 1.10 Å, order 1.00"], "dipole_D": 0.0, "symmetry_number": 12}, "Si(OSiH3)3(OC(O)(CH3))": {"spin": "singlet", "reacting_bonds": ["Si–O 1.68 Å, order 1.03; summed over that group's 2 donor atoms, 1.11"], "charges_e": ["Si +0.62"], "dipole_D": 1.88, "symmetry_number": 1}}, "reaction_enthalpy_at_298_K_kJ_mol": {"ωB97M-V": -108.3, "PW6B95-D3(BJ)": -109.2, "PBE0-D3(BJ)": -98.2, "r²SCAN-D4": -109.7, "range": "11.5 kJ/mol, 11% of their mean size", "signs": "agree"}, "of_which_zero_point_kJ_mol": -2.7, "reaction_entropy_at_298_K_J_mol_K": -38.0, "ωB97M-V_reaction_free_energy_at_1_bar_kJ_mol": {"100 °C": -94.0, "200 °C": -89.9, "300 °C": -85.9, "400 °C": -81.7}, "paths": [{"whole_spin": "singlet", "tries": 224, "path": "The lowest found. A lower one may exist.", "stages": [{"saddle_between": "the reactants' complex and the products' complex, by descents on the potential, whose saddle is like this one", "imaginary_mode_cm-1": "1174i", "enthalpy_over_the_free_reactants_at_298_K_kJ_mol": {"ωB97M-V": 140.4, "PW6B95-D3(BJ)": 140.7, "PBE0-D3(BJ)": 133.8, "r²SCAN-D4": 122.5, "range": "18.2 kJ/mol, 14% of their mean size", "signs": "agree"}, "of_which_zero_point_kJ_mol": -2.9, "entropy_at_298_K_J_mol_K": -210.1, "parting": ["H–O 1.31 Å, order 0.39", "Si–C 2.09 Å, order 0.68"], "forming": ["H–C 1.34 Å, order 0.47", "Si–O 1.88 Å, order 0.70; summed over that group's 2 donor atoms, 0.72"], "charge_on_the_first_reactants_atoms_e": 0.07, "structure_Å": "C 0.00 0.00 0.00; H 0.74 -0.20 -0.79; H 0.51 -0.09 0.97; H -0.83 -0.72 -0.08; C -0.49 1.40 -0.19; O 0.27 2.36 0.21; O -1.60 1.64 -0.72; H -1.72 2.91 -0.40; C -1.93 4.00 0.34; H -1.37 4.62 1.07; H -2.44 3.28 1.00; H -2.64 4.65 -0.18; Si -0.02 4.08 -0.51; O -0.49 5.59 -1.08; Si 0.03 7.08 -0.63; H -0.26 7.33 0.81; H -0.73 8.07 -1.44; H 1.48 7.27 -0.88; O 1.15 4.62 0.51; Si 2.28 3.93 1.49; H 3.12 2.96 0.75; H 3.13 5.04 1.99; H 1.64 3.26 2.65; O 0.32 3.44 -1.98; Si 0.20 4.19 -3.45; H -1.21 4.55 -3.75; H 0.67 3.20 -4.45; H 1.06 5.40 -3.53"}], "lowest_complexes_found": [{"what": "the reactants' complex", "enthalpy_over_the_free_reactants_at_298_K_kJ_mol": {"ωB97M-V": -32.7, "PW6B95-D3(BJ)": -28.0, "PBE0-D3(BJ)": -31.9, "r²SCAN-D4": -33.5, "range": "5.5 kJ/mol, 17% of their mean size", "signs": "agree"}, "entropy_at_298_K_J_mol_K": -159.7, "parting": ["H–O 0.99 Å, order 0.94", "Si–C 1.84 Å, order 1.23"], "forming": ["H–C 3.86 Å, order 0.00", "Si–O 3.29 Å, order 0.04"], "charge_on_the_first_reactants_atoms_e": 0.01}]}], "rates": {"°C": [100, 200, 300, 400], "log10_rate_constant_cm3_per_molecule_and_s": {"ωB97M-V": [-36.6, -32.4, -29.6, -27.5], "PW6B95-D3(BJ)": [-36.6, -32.4, -29.6, -27.6], "PBE0-D3(BJ)": [-35.6, -31.6, -29.0, -27.0], "r²SCAN-D4": [-34.1, -30.4, -27.9, -26.2], "range": [2.5, 2.0, 1.7, 1.4]}, "ωB97M-V_log10_chance_per_collision": [-27.1, -22.9, -20.2, -18.2], "ωB97M-V_limited_at_300_°C_by": "a saddle", "ωB97M-V_tunnelling_factor_at_the_highest_saddle": [2.8, 1.8, 1.5, 1.3]}, "run_times": ["search over shapes, conformers and spins, with the learned potential OrbMol-v2, 4 runs (5 to 23 atoms): 9 to 189 s each on 4 vCPUs (AMD EPYC, Intel Xeon).", "ωB97X-D3(BJ) relaxations and vibrations, and single points in four functionals, in PySCF, 2 runs (5 to 8 atoms): 15 to 142 s each on 4 vCPUs (AMD EPYC).", "ωB97X-D3(BJ) relaxations and vibrations, and single points in four functionals, in PySCF, 2 runs (20 to 23 atoms): 697 to 3,399 s each on 16 vCPUs (AMD EPYC).", "search for a reaction's path, with the learned potential OrbMol-v2, 2 runs (28 atoms): 691 to 1,186 s each on 16 vCPUs (AMD EPYC, Intel Xeon).", "ωB97X-D3(BJ) saddle search and vibrations, and single points in four functionals, in PySCF (28 atoms): 4,220 s on 16 vCPUs (AMD EPYC).", "ωB97X-D3(BJ) relaxation of a complex, its vibrations, and single points in four functionals, in PySCF (28 atoms): 5,948 s on 16 vCPUs (Intel Xeon)."]}